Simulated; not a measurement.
{"formula": "Ba3LaPt2O9", "space_group": "C2/c", "property": "surface energy and work function", "of": {"face": "(0 0 1)", "termination": "half a plane of La, with O at 1.07 Å beneath it as cut"}, "method": {"name": "r²SCAN on a slab", "program": "dft"}, "notes": ["The cut leaves half of one plane on each side, and a face that ends in a whole plane can have very different values.", "The cut breaks 13.0 Ba–O (2.89 to 3.30 Å) and 9.7 La–O (2.31 to 2.34 Å) bonds per nm², for the two new faces together.", "The slab is bare and stoichiometric. A learned potential (PET-OMat) chose its cut and starting positions, from which r²SCAN relaxed it.", "The values leave out spin–orbit coupling.", "The remaining notes are on the crystal's structure and ground state.", "Without a U, r²SCAN can turn an insulating oxide or halide with moments into a metal.", "r²SCAN can give a metal moments that are too large, or that the real one lacks, and can choose the wrong order."], "caution": "Some of these results are doubtful; see the notes after them.", "structure": {"cell": {"a": 5.999, "b": 10.293, "c": 15.336, "beta": 93.41}, "sites": [["Ba", "4e", 0, 0.0101, 0.25], ["Ba", "8f", 0.0137, 0.3343, 0.5957], ["La", "4a", 0, 0, 0], ["Pt", "8f", 0.0266, 0.3357, 0.1618], ["O", "4e", 0, 0.4858, 0.25], ["O", "8f", 0.0496, 0.177, 0.0919], ["O", "8f", 0.1802, 0.4091, 0.4299], ["O", "8f", 0.2183, 0.2634, 0.2656], ["O", "8f", 0.2176, 0.0895, 0.8948]], "relaxed_in": "r²SCAN", "starting_structure": "a guess, made by putting other elements into another crystal's structure, and relaxing or resizing it with learned potentials", "slab": {"atoms": 60, "thickness_A": 15.3, "surface_cell": {"a": 6.0, "b": 10.29, "gamma": 90.0}}}, "values": {"surface_energy_J_per_m2": null, "work_function_eV": null}, "ground_state": {"method": "r²SCAN", "program": "dft", "energy_above_hull_meV_per_atom": 1, "magnetic_order": "ferromagnetic", "kind_of_order_is_decided_in_this_method": false}, "notes_on_the_results": {"notes": ["More than 3.5 Å below the face, neighbouring atoms move 0.5 Å against each other as the slab relaxes, so it may no longer be a piece of this crystal. So its figures are unreliable, and none is given as a value.", "The remaining notes are on the crystal's structure and ground state.", "The magnetic order is undecided, since a rougher run with opposed spins, which are slight within the atomic spheres, ended near or below parallel spins and wasn't followed up.", "The ground state's Fermi level lies about 0.2 eV below a gap of about 2.5 eV, with 2 holes between them for every 30 atoms.", "Spin–orbit coupling takes the ground state's largest spin moment from 0.17 to 0.11 μB."], "on_the_method": {"known_error": "None applies, since it gives no value."}}, "run_times": {"this_property": ["The learned potential PET-OMat, first guess at the structure, which DFT may not use (30 atoms): 13 s on 4 vCPUs (AMD EPYC).", "The learned potential PET-OMat, screening and relaxations of candidate slabs, 6 runs: from 11 s (at most 96 atoms) to 11 min (at most 96 atoms, 12 faces) on 16 vCPUs, summing to 20 min.", "r²SCAN relaxation in a fixed cell, 6 runs (spin-polarised, cell with vacuum): from 6.1 min (60 atoms, 28 k-points, 7 steps) to 10 min (120 atoms, 12 k-points, 7 steps) on 16 vCPUs (Intel Xeon), summing to 48 min.", "r²SCAN single point, 10 runs (spin-polarised): from 3.7 min (60 atoms, 300 k-points) to 19 min (60 atoms, 40 k-points, cell with vacuum) on 16 vCPUs, summing to 90 min.", "r²SCAN single point with band energies (120 atoms, 24 k-points, bands at 12 k-points, spin-polarised, cell with vacuum): 15 min on 16 vCPUs (Intel Xeon).", "Together these used 46 vCPU-hours.", "These runs were for 6 cuts of its faces together."]}}